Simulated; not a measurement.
{"property": "local vibrational modes of a defect", "host": "zinc-blende InP", "formula": "InP", "defect": "Sn on a site of In paired with an interstitial H", "symbol": "Sn_In–H_i", "charge": "0", "space_group_of_the_host": "F-43m", "series": ["Local modes of an interstitial H paired with another defect, in zinc-blende InP", "Local modes of Sn_In–H_i in zinc-blende InP, by charge", "Local modes of Sn_In–H_i(0) across hosts"], "method": "Every value is calculated by DFT, and not measured, in the plane-wave PAW program VASP 6.6.1, and is in the meta-GGA r²SCAN unless it's under another method's name. The cell has 64 sites, on the lattice of r²SCAN in our DFT code, with a shifted 2×2×2 k-mesh, a cutoff of 500 eV and the PAW files H_GW, In_d, P_GW and Sn_d. Each run began with a rough one in PBEsol. The form and spin that it starts from were the lowest at this charge in HSE06, in a search of many sites, shapes and spins in our DFT code, on an earlier build, in which this charge is stable for some Fermi levels. That leaves out states whose carrier spreads into the host's bands. Such a search misses a lower form in about 4% of cases. r²SCAN relaxed that start, and moved the light atom (H#1) by ±0.02 Å along three axes. The other force constants began as the perfect supercell's in r²SCAN, with guessed springs for new bonds. Those that a local mode needs were then calculated, by further moves along it, until at least 95% of it lay along calculated moves. That analysis is by our own code. To compare methods, r²SCAN, the screened hybrid HSE06 and the GGAs PBEsol and RPBE were each set to relax the defect in a cell of 64 sites with one k-point, and to move it there along the highest of those modes, up to three (only the highest of a degenerate set), allowing for a small change in their shape. All keep that one lattice. Each method's own would change its values. A stretch's anharmonic levels solve Schrödinger's equation on r²SCAN's curve along that mode alone. That leaves out its coupling to bends, rotation and the neighbours' own motion, which matters most for H between two atoms or in a strong hydrogen bond. There is no dispersion term, spin–orbit coupling, temperature or zero-point expansion of the lattice.", "lab_check": "For modes of H, r²SCAN passed a check against 43 measured lines, mostly stretches, in Si, Ge, III–V and II–VI compounds and oxides. Taking the anharmonic fundamental where one is given, it was 3.3% off on average and 12% at worst, and its changes between defects in one host were 15% off, with the right sign in all 61 that were over 3%. Ten of those stretches have only a harmonic value, which was 5% too high on average. With the same anharmonic shifts, HSE06 was about 4% off (mostly too high), PBEsol 6% (mostly too low) and RPBE 3%. Over both H and heavier atoms, 45 isotope shifts were 4.6% off. Most of the measured lines were read in abstracts, reviews and tables, and no mode in a gap of the host's bands was among them.", "known_error": "No larger cell was tried in this host. In silicon, a cell of this size with this k-mesh mostly gave wavenumbers up to 3% lower than one of 216 sites, and another structure for H beside Pt or Ag. Harder PAW files at 950 eV changed 115 defects' modes by 0.5% on average and 7% at most. Moving every atom changed three defects' by at most 0.2%. A mode near a band's edge can count as local in one cell and not in another, and one can be missed if it's weakly localised, above all in a gap, or if it lies mostly on a displaced neighbour. Under 1,000 cm⁻¹ HSE06's values, which come from its forces, are now and then rough. ", "definitions": "A local mode here lies outside the perfect crystal's phonon bands (over 1% above their top, or in a gap and 2.5% clear of them), and has at least 30% of its kinetic energy on the light atoms and their neighbours. The defect's other atoms may have modes of their own, which are given apart, and only where they were calculated and lie over 2% above the bands. The point group is that of the atoms within about 3 Å of the defect, to 0.05 Å. Modes that it makes degenerate are given as one, at their mean, since the cell's shape and its k-points can split them, and can lower the point group too. Wavenumbers are harmonic unless they're called anharmonic, and are for each element's commonest isotope. Whether a mode shows in infrared absorption or Raman scattering isn't calculated. A light atom's force constants and own wavenumbers are with every other atom held, along its three principal axes, and aren't lines of a spectrum. Its quartiles are those of the wavenumbers among which its kinetic energy along that axis is shared once all atoms move. Inside the host's bands these are rough, since they rest mostly on the perfect crystal's force constants, and are no sharp lines. A small v is a vacancy.", "structure_in_r²SCAN": {"shape": "One Sn lies on a 4-fold site of In, with 4 P at 2.63 to 3.10 Å. One H lies between the sites, with 1 P at 1.44 Å. Those two atoms are 4.53 Å apart.", "point_group": "C3v", "atoms_Å": {"H#1": "0.000 0.000 0.000", "P#2": "0.829 0.829 -0.830", "Sn#3": "2.619 2.617 -2.618", "P#4": "-1.714 -1.714 -1.315", "P#5": "-1.713 1.314 1.714"}, "largest_force_left_eV/Å": 0.008}, "electrons_in_r²SCAN": {"net_spin_μB": 0, "least_gap_within_one_spin_at_the_k_point_eV": 1.71, "energies_of_other_net_spins_above_it_unrelaxed_with_64_sites_and_one_k_point_eV": {"2 μB": 1.69}}, "top_of_the_host's_phonon_bands_in_r²SCAN": "341 cm⁻¹, from the force constants of a perfect cell of 216 sites. Those lack the long-range field of the longest longitudinal optical waves, which may lie higher, or in a gap. Without that field a gap among the optical bands can also close, and a mode in it then isn't listed.", "local_modes": [{"r²SCAN_wavenumber_cm⁻¹": 2216, "degeneracy": 1, "lies": "549% above the host's phonon bands", "motion": "It mainly stretches P#2–H#1.", "shares_of_its_kinetic_energy": {"H#1": 0.97, "P#2": 0.03}, "moves_for_a_longest_of_1": {"H#1": "-0.58 -0.58 0.58"}, "changes_of_bonds_with_those_moves": {"H#1–P#2": 1.03}, "direction_of_H#1's_move": "0° from a ⟨111⟩ direction", "isotopes_in_r²SCAN": [{"change": "D in place of H at H#1", "wavenumber_cm⁻¹": 1588, "shift_cm⁻¹": -627.9, "ratio_of_H's_to_D's": 1.395}], "anharmonic_in_r²SCAN": {"fundamental_cm⁻¹": 2109, "change_from_the_harmonic_%": -4.8, "first_overtone_cm⁻¹": 4112, "fundamental_with_D_cm⁻¹": 1533, "ratio_of_H's_to_D's": 1.376, "change_in_P#2–H#1_in_Å_and_energy_in_eV": ["-0.318 1.616", "-0.159 0.297", "0.000 0.000", "0.159 0.169", "0.318 0.522", "0.477 0.919"]}, "by_method_with_64_sites_and_one_k_point_cm⁻¹": {"r²SCAN": 2195, "HSE06": 2213, "PBEsol": 2051, "RPBE": 2110}, "methods'_range_as_%_of_their_mean": 7.6}, {"r²SCAN_wavenumber_cm⁻¹": 773, "degeneracy": 2, "split_in_this_cell_into_cm⁻¹": [773, 773], "lies": "126% above the host's phonon bands", "motion": "H#1 moves across its bond to P#2: a bend, or wag.", "shares_of_its_kinetic_energy": {"H#1": 0.97, "P#2": 0.03}, "isotopes_in_r²SCAN": [{"change": "D in place of H at H#1", "wavenumber_cm⁻¹": 556, "shift_cm⁻¹": -216.9, "ratio_of_H's_to_D's": 1.39}], "by_method_with_64_sites_and_one_k_point_cm⁻¹": {"r²SCAN": 773, "HSE06": 779, "PBEsol": 712, "RPBE": 737}, "methods'_range_as_%_of_their_mean": 9.0}, {"r²SCAN_wavenumber_cm⁻¹": 354, "degeneracy": 2, "split_in_this_cell_into_cm⁻¹": [357, 352], "lies": "4% above the host's phonon bands, but so near them that the longest longitudinal optical waves, which the cell lacks, may reach it", "motion": "It's mostly a motion of other atoms, with under a tenth of its kinetic energy on H#1.", "shares_of_its_kinetic_energy": {"P#2": 0.53, "P#4": 0.07, "P#5": 0.07}, "by_method_with_64_sites_and_one_k_point_cm⁻¹": {"r²SCAN": 352, "HSE06": 353, "PBEsol": 341, "RPBE": 350}, "methods'_range_as_%_of_their_mean": 3.2}, {"r²SCAN_wavenumber_cm⁻¹": 187, "degeneracy": 1, "lies": "in the gap between the host's phonon bands, from 179 to 295 cm⁻¹", "motion": "It's mostly a motion of other atoms, with under a tenth of its kinetic energy on H#1.", "shares_of_its_kinetic_energy": {"P#2": 0.71, "Sn#3": 0.07}, "moves_for_a_longest_of_1": {"H#1": "0.53 0.52 -0.52", "P#2": "0.58 0.57 -0.58", "Sn#3": "-0.09 -0.10 0.10", "P#4": "0.03 0.03 0.04", "P#5": "0.02 -0.04 -0.02"}}], "light_atoms_in_r²SCAN": [{"atom": "H#1", "neighbours_Å": {"P#2": 1.436}, "principal_axes": [{"axis": "-0.58 -0.58 0.58", "force_constant_eV/Å²": 17.7, "own_wavenumber_cm⁻¹": 2187, "quartiles_cm⁻¹": [2220, 2220, 2220]}, {"axis": "-0.81 0.47 -0.35", "force_constant_eV/Å²": 2.16, "own_wavenumber_cm⁻¹": 764, "quartiles_cm⁻¹": [770, 770, 770]}, {"axis": "0.07 0.67 0.74", "force_constant_eV/Å²": 2.16, "own_wavenumber_cm⁻¹": 764, "quartiles_cm⁻¹": [770, 770, 770]}], "harmonic_zero_point_energy_saved_by_D_meV": 67}], "bonds_by_method_with_64_sites_and_one_k_point_Å": {"H#1–P#2": {"r²SCAN": 1.44, "HSE06": 1.441, "PBEsol": 1.467, "RPBE": 1.455}}, "host_crystal": {"primitive_cell_Å": ["2.9534 -2.9534 0.0000", "-2.9534 0.0000 -2.9533", "2.9534 2.9534 0.0000"], "supercell_matrices": {"64 sites": [[-2, -4, -2], [-2, 0, 2], [-2, 0, -2]]}}, "run_times": ["r²SCAN relaxation, force constants and local modes, in VASP, in the small cell, on a 2×2×2 k-mesh (65 atoms): 6,601 s on 32 vCPUs (AMD EPYC).", "r²SCAN relaxation and displacements, in VASP, in the small cell (65 atoms): 1,421 s on 16 vCPUs (AMD EPYC).", "HSE06 relaxation and displacements, in VASP, in the small cell (65 atoms): 2,260 s on 32 vCPUs (AMD EPYC).", "PBEsol relaxation and displacements, in VASP, in the small cell (65 atoms): 831 s on 16 vCPUs (AMD EPYC).", "RPBE relaxation and displacements, in VASP, in the small cell (65 atoms): 581 s on 16 vCPUs (AMD EPYC).", "r²SCAN single point at another spin, in VASP, in the small cell (65 atoms): 857 s on 16 vCPUs (AMD EPYC)."]}